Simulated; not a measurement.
{"formula": "BaGe2O2N2", "space_group": "Pbcn", "property": "phonon spectrum", "method": {"name": "harmonic phonons by finite displacements in r²SCAN", "program": "Our DFT code for the forces and phonopy 4.13 for the interpolation, with our own scripts for the force constants and sums", "known_error": "In our tests of r²SCAN, 11 of 136 crystals with a measured structure had an imaginary mode, and in 7 crystals whose lowest mode was at 20i to 73i cm⁻¹, VASP's lay within 9 cm⁻¹ of it."}, "notes": ["The force constants are from frozen waves at 8 distinct wavevectors, on a superlattice that is at least 10 Å across.", "The LO–TO splitting is from Born charges and ε∞ found by perturbation theory in our DFT code with r²SCAN.", "The zone's boundary is listed only where a wave doubles the cell.", "The dispersion's lines are in the reciprocal axes of the conventional cell, and run from Γ up to the wave that doubles the primitive cell. A point with * is interpolated, which is least sure for the lowest branches, and can make a real mode imaginary. At ζ = 0 the longitudinal modes have their shift for that direction.", "A negative frequency is an imaginary one.", "Wavevectors q are in the reciprocal axes of the conventional cell.", "The remaining notes are on the crystal's structure and ground state.", "The gap in r²SCAN is typically 20 to 30% too narrow, by our tests."], "caution": "Some of these results are doubtful; see the notes after them.", "structure": {"cell": {"a": 14.937, "b": 5.467, "c": 5.028}, "sites": [["Ba", "4c", 0, 0.2385, 0.25], ["Ge", "8d", 0.1966, 0.3307, 0.691], ["O", "8d", 0.0873, 0.2419, 0.7561], ["N", "8d", 0.2115, 0.3572, 0.3266]], "relaxed_in": "r²SCAN", "starting_structure": "a guess, made by putting other elements into another crystal's structure, and relaxing or resizing it with learned potentials"}, "values": {"has_imaginary_modes": true, "most_imaginary_frequency_cm-1": -25, "most_imaginary_at": "Γ", "highest_frequency_cm-1": 871, "optical_frequencies_at_gamma_cm-1": [-25, 22, 28, 48, 52, 54, 58, 78, 97, 98, 109, 115, 115, 120, 121, 132, 143, 148, 153, 167, 174, 177, 190, 195, 200, 209, 216, 220, 225, 227, 232, 237, 239, 246, 258, 261, 269, 273, 278, 279, 283, 285, 287, 301, 306, 351, 352, 354, 356, 357, 359, 419, 422, 426, 429, 447, 466, 707, 707, 726, 726, 728, 745, 754, 770, 777, 780, 781, 782, 782, 783, 788, 808, 823, 827, 827, 827, 834, 835, 846, 871], "frequencies_at_zone_boundary_cm-1": {"q = (1/2, 0, 0)": [-16, -16, 24, 24, 30, 30, 50, 50, 62, 62, 73, 73, 99, 99, 115, 115, 135, 135, 145, 145, 157, 157, 175, 175, 181, 181, 198, 198, 215, 215, 224, 224, 230, 230, 238, 238, 252, 252, 265, 265, 276, 276, 282, 282, 286, 286, 304, 304, 351, 351, 356, 356, 358, 358, 420, 420, 428, 428, 465, 465, 707, 707, 727, 727, 749, 749, 775, 775, 778, 778, 781, 781, 787, 787, 809, 809, 825, 825, 827, 827, 834, 834, 870, 870], "q = (0, 1/2, 1/2)": [26, 26, 26, 26, 55, 55, 55, 55, 107, 107, 107, 107, 128, 128, 128, 128, 146, 146, 146, 146, 167, 167, 167, 167, 188, 188, 188, 188, 217, 217, 217, 217, 234, 234, 234, 234, 253, 253, 253, 253, 293, 293, 293, 293, 298, 298, 298, 298, 306, 306, 306, 306, 443, 443, 443, 443, 454, 454, 454, 454, 734, 734, 734, 734, 755, 755, 755, 755, 761, 761, 761, 761, 778, 778, 778, 778, 843, 843, 843, 843, 845, 845, 845, 845], "q = (1/2, 1/2, 1/2)": [26, 26, 26, 26, 55, 55, 55, 55, 114, 114, 114, 114, 128, 128, 128, 128, 140, 140, 140, 140, 171, 171, 171, 171, 180, 180, 180, 180, 221, 221, 221, 221, 234, 234, 234, 234, 257, 257, 257, 257, 291, 291, 291, 291, 298, 298, 298, 298, 305, 305, 305, 305, 444, 444, 444, 444, 454, 454, 454, 454, 734, 734, 734, 734, 755, 755, 755, 755, 761, 761, 761, 761, 778, 778, 778, 778, 843, 843, 843, 843, 845, 845, 845, 845], "q = (0, 1/2, 0)": [26, 26, 59, 59, 70, 70, 86, 86, 92, 92, 96, 96, 98, 98, 123, 123, 124, 124, 135, 135, 136, 136, 182, 182, 182, 182, 201, 201, 223, 223, 230, 230, 243, 243, 250, 250, 254, 254, 262, 262, 272, 272, 286, 286, 294, 294, 299, 299, 335, 335, 339, 339, 382, 382, 396, 396, 453, 453, 462, 462, 715, 715, 730, 730, 731, 731, 751, 751, 781, 781, 794, 794, 802, 802, 807, 807, 822, 822, 822, 822, 849, 849, 855, 855], "q = (1/2, 1/2, 0)": [44, 44, 47, 47, 72, 72, 86, 86, 91, 91, 98, 98, 106, 106, 111, 111, 127, 127, 135, 135, 136, 136, 172, 172, 194, 194, 194, 194, 231, 231, 233, 233, 237, 237, 245, 245, 257, 257, 259, 259, 275, 275, 284, 284, 296, 296, 298, 298, 337, 337, 338, 338, 384, 384, 393, 393, 455, 455, 460, 460, 716, 716, 724, 724, 738, 738, 750, 750, 782, 782, 793, 793, 804, 804, 806, 806, 822, 822, 822, 822, 850, 850, 854, 854], "q = (0, 0, 1/2)": [64, 64, 65, 65, 69, 69, 70, 70, 103, 103, 105, 105, 108, 108, 116, 116, 116, 116, 134, 134, 149, 149, 172, 172, 175, 175, 180, 180, 203, 203, 221, 221, 225, 225, 240, 240, 248, 248, 262, 262, 282, 282, 289, 289, 295, 295, 312, 312, 349, 349, 353, 353, 395, 395, 411, 411, 460, 460, 471, 471, 729, 729, 734, 734, 749, 749, 753, 753, 755, 755, 770, 770, 782, 782, 786, 786, 838, 838, 841, 841, 844, 844, 846, 846], "q = (1/2, 0, 1/2)": [64, 64, 64, 64, 70, 70, 70, 70, 104, 104, 104, 104, 112, 112, 112, 112, 133, 133, 133, 133, 149, 149, 149, 149, 181, 181, 181, 181, 212, 212, 212, 212, 234, 234, 234, 234, 257, 257, 257, 257, 282, 282, 282, 282, 306, 306, 306, 306, 351, 351, 351, 351, 403, 403, 403, 403, 466, 466, 466, 466, 731, 731, 731, 731, 750, 750, 750, 750, 764, 764, 764, 764, 784, 784, 784, 784, 840, 840, 840, 840, 845, 845, 845, 845]}, "dispersion_cm-1": {"(ζ, 0, 0)": {"ζ = 0": [-25, 0, 0, 0, 22, 28, 48, 52, 54, 58, 78, 97, 98, 109, 115, 115, 120, 132, 143, 148, 153, 166, 167, 174, 177, 190, 196, 200, 209, 220, 224, 225, 227, 232, 237, 239, 246, 258, 261, 269, 274, 278, 279, 283, 285, 287, 301, 306, 351, 352, 354, 356, 357, 359, 419, 422, 426, 429, 464, 466, 707, 707, 726, 728, 745, 754, 770, 776, 780, 781, 781, 781, 783, 788, 808, 810, 823, 827, 827, 827, 834, 835, 869, 871], "ζ = 1/4*": [-22, -8, 15, 22, 27, 32, 44, 49, 51, 66, 77, 89, 98, 102, 115, 115, 124, 140, 146, 147, 147, 164, 171, 176, 177, 187, 196, 199, 211, 220, 221, 226, 228, 232, 237, 239, 248, 257, 262, 268, 274, 277, 280, 283, 285, 287, 302, 305, 351, 352, 354, 357, 357, 359, 419, 421, 426, 429, 464, 465, 707, 707, 727, 728, 746, 753, 772, 777, 779, 779, 781, 781, 785, 788, 808, 810, 824, 827, 827, 827, 834, 835, 869, 871], "ζ = 1/2": [-16, -16, 24, 24, 30, 30, 50, 50, 62, 62, 73, 73, 99, 99, 115, 115, 135, 135, 145, 145, 157, 157, 175, 175, 181, 181, 198, 198, 215, 215, 224, 224, 230, 230, 238, 238, 252, 252, 265, 265, 276, 276, 282, 282, 286, 286, 304, 304, 351, 351, 356, 356, 358, 358, 420, 420, 428, 428, 465, 465, 707, 707, 727, 727, 749, 749, 775, 775, 778, 778, 781, 781, 787, 787, 809, 809, 825, 825, 827, 827, 834, 834, 870, 870]}, "(0, ζ, 0)": {"ζ = 0": [-25, 0, 0, 0, 22, 48, 52, 54, 58, 76, 78, 97, 98, 109, 115, 115, 120, 121, 132, 143, 148, 153, 174, 177, 180, 190, 195, 200, 209, 216, 220, 225, 227, 232, 237, 246, 258, 261, 269, 273, 278, 279, 281, 283, 285, 287, 301, 306, 351, 352, 354, 356, 357, 376, 419, 426, 429, 439, 447, 466, 707, 707, 726, 726, 728, 754, 770, 777, 780, 781, 781, 781, 783, 788, 808, 823, 827, 827, 827, 834, 835, 844, 846, 871], "ζ = 1/4*": [-22, 49, 51, 55, 56, 60, 63, 70, 81, 85, 85, 94, 95, 106, 110, 110, 117, 122, 124, 144, 156, 169, 176, 178, 179, 182, 185, 201, 209, 214, 229, 231, 233, 239, 244, 251, 252, 263, 267, 272, 273, 276, 282, 289, 289, 292, 292, 299, 341, 345, 352, 356, 357, 377, 408, 415, 434, 446, 456, 470, 710, 715, 721, 730, 731, 744, 750, 764, 776, 783, 792, 792, 796, 796, 809, 816, 824, 825, 829, 833, 833, 848, 854, 854], "ζ = 1/2": [26, 26, 59, 59, 70, 70, 86, 86, 92, 92, 96, 96, 98, 98, 123, 123, 124, 124, 135, 135, 136, 136, 182, 182, 182, 182, 201, 201, 223, 223, 230, 230, 243, 243, 250, 250, 254, 254, 262, 262, 272, 272, 286, 286, 294, 294, 299, 299, 335, 335, 339, 339, 382, 382, 396, 396, 453, 453, 462, 462, 715, 715, 730, 730, 731, 731, 751, 751, 781, 781, 794, 794, 802, 802, 807, 807, 822, 822, 822, 822, 849, 849, 855, 855]}, "(0, 0, ζ)": {"ζ = 0": [-25, 0, 0, 0, 22, 28, 48, 52, 54, 58, 93, 97, 98, 110, 115, 115, 120, 121, 132, 145, 148, 153, 167, 174, 177, 190, 195, 200, 216, 219, 220, 225, 227, 232, 237, 239, 246, 258, 269, 272, 273, 278, 283, 285, 287, 301, 304, 306, 352, 354, 356, 357, 359, 396, 419, 422, 426, 429, 447, 466, 707, 726, 726, 728, 745, 754, 770, 770, 777, 780, 781, 781, 783, 788, 806, 823, 827, 827, 827, 833, 834, 835, 846, 871], "ζ = 1/4*": [42, 43, 44, 51, 54, 61, 70, 72, 79, 82, 93, 96, 113, 114, 114, 116, 125, 126, 134, 137, 146, 148, 164, 167, 176, 182, 188, 197, 199, 205, 213, 218, 223, 233, 237, 245, 255, 256, 265, 268, 272, 279, 284, 287, 289, 306, 320, 322, 336, 336, 360, 362, 368, 402, 416, 418, 444, 448, 455, 472, 723, 728, 728, 732, 748, 759, 762, 763, 765, 766, 766, 778, 779, 780, 803, 806, 827, 832, 833, 839, 841, 843, 846, 857], "ζ = 1/2": [64, 64, 65, 65, 69, 69, 70, 70, 103, 103, 105, 105, 108, 108, 116, 116, 116, 116, 134, 134, 149, 149, 172, 172, 175, 175, 180, 180, 203, 203, 221, 221, 225, 225, 240, 240, 248, 248, 262, 262, 282, 282, 289, 289, 295, 295, 312, 312, 349, 349, 353, 353, 395, 395, 411, 411, 460, 460, 471, 471, 729, 729, 734, 734, 749, 749, 753, 753, 755, 755, 770, 770, 782, 782, 786, 786, 838, 838, 841, 841, 844, 844, 846, 846]}}, "density_of_states": {"bin_width_cm-1": 50, "percent_of_modes": [3, 9, 12, 9, 10, 12, 6, 3, 5, 3, 0, 0, 0, 0, 7, 11, 9, 1], "percent_imaginary": 0.1}, "mean_frequency_cm-1": null, "zero_point_energy_meV_per_atom": null, "vibrational_entropy_J_per_K_mol_atoms": null, "isochoric_heat_capacity_J_per_K_mol_atoms": null}, "ground_state": {"method": "r²SCAN", "program": "our DFT code", "energy_above_hull_meV_per_atom": 1, "magnetic_order": "none"}, "notes_on_the_results": {"notes": ["There are imaginary modes at 2 of the 8 wavevectors that were calculated. The lowest calculated mode is 25i cm⁻¹ at Γ. It has 63% of its kinetic energy on Ge, 22% on O and 11% on N, and moves the atoms mostly along b. O moves furthest. So the crystal would probably distort at 0 K, unless zero-point motion prevents it. Heat can make such a structure stable, which harmonic phonons can't show.", "The optical frequencies at Γ are without the shift of the longitudinal modes, which takes none above the highest.", "The sums over the modes don't count as values, since they need every mode to be real. With every imaginary mode taken as a real one of the same size, the sums over the zone give a mean frequency of 382 cm⁻¹, a zero-point energy of 71.0 meV per atom, and at 298 K an entropy of 22.0 and a heat capacity of 18.3 J/(K·mol of atoms). The lowest gap in the spectrum runs from 476 to 707 cm⁻¹."]}, "run_times": {"this_property": ["Our DFT code, r²SCAN single point (28 atoms, 64 k-points): 36 s on 4 vCPUs (Intel Xeon).", "Our DFT code, r²SCAN single point, 99 runs: from 11 s (28 atoms, 64 k-points) to 83 s (56 atoms, 32 k-points) on 16 vCPUs, summing to 71 min.", "Our DFT code, r²SCAN DFPT permittivity and Born charges with their ground state (28 atoms, 24 k-points, further k-points of its own for the field's response): 45 s on 16 vCPUs (Intel Xeon).", "phonopy, phonon spectrum and thermal properties from given force constants (28 atoms): 15 s on 4 vCPUs (Intel Xeon).", "phonopy, phonon density of states from given force constants (28 atoms): 2 s on 4 vCPUs (Intel Xeon).", "phonopy, phonon dispersion from given force constants (28 atoms): 2 s on 4 vCPUs (Intel Xeon).", "Together these used 19 vCPU-hours."]}}